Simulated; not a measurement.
{"formula": "Sc5BTe4", "space_group": "I4/m", "property": "magnetic ground state among collinear orders", "method": {"name": "r²SCAN", "program": "dft", "known_error": "On metals with no moment on V to Ni or in an f shell in our tests, it told rightly whether a magnet has a net moment or is an antiferromagnet in 4 of 7, gave moments to 7 of 18 that have no magnetic order, and made weak magnets' moments several times too large. Its competing phases and elements may have used any of our builds. Put on one zero, their energies agreed within 0.13 meV per atom in nine of ten, but about one magnetic run in fifty ended in another state."}, "notes": ["The moments are spins alone, and a site's is that within a sphere whose radius is about 0.4 of its atom's shortest bond.", "A label such as Sc1 counts that element's sites, in the structure's order.", "The values leave out spin–orbit coupling."], "caution": "Some of these results are doubtful; see the notes after them.", "structure": {"cell": {"a": 9.15, "c": 5.693}, "sites": [["Sc", "2a", 0, 0, 0], ["Sc", "8h", 0.2574, 0.4144, 0], ["B", "2b", 0, 0, 0.5], ["Te", "8h", 0.0917, 0.6939, 0]], "relaxed_in": "r²SCAN", "starting_structure": "a guess, made by putting other elements into a known structure and scaling its cell"}, "values": {"magnetic_order": "antiferromagnetic", "kind_of_order_is_decided_in_this_method": true, "net_moment_μB_per_formula_unit": 0.0, "site_moments_μB": {"Sc1": [0.06, -0.06], "Sc2": [0.13, -0.13], "B": [0.07, -0.07]}, "list_of_orders": [{"order": "the ground state's order", "energy_meV_per_magnetic_atom": -6.1}, {"order": "parallel spins", "energy_meV_per_magnetic_atom": 0}]}, "ground_state": {"method": "r²SCAN", "program": "dft", "energy_above_hull_meV_per_atom": 54}, "notes_on_the_results": {"notes": ["By their coarse meshes of k-points, the list's energies can be several meV off.", "Spins are parallel out to 3.33 Å, and opposed in all of the Sc2–Sc2 pairs at 4.14 Å and in all at 4.52 Å. The spins form alternating (001) layers, 2.8 Å apart. The pairs that Te bridges at over 140° are Sc–Te–Sc at 5.69 Å (157°) and 6.31 Å (171°), all parallel. Only some starts reach its moments, and DFT often gives such a metal moments that the real one lacks, so this one's may not be real.", "This is the lowest state found from eight collinear starts. The list's distances and energies, per magnetic atom, are from rougher runs with fewer k-points, on the structure relaxed from parallel spins. With the two compared states relaxed and with the full k-points, this state lies 8.2 meV per magnetic atom below the state without moments. The atoms that count as magnetic here are 4/5 of the Sc."]}}